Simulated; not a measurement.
{"reaction": "RhCl(PF3)2 + CH3CH(CH3)OH → Rh(CH3CH(CH3)O)(PF3)2 + HCl", "what": "Protolysis in the gas: the CH3CH(CH3)O of CH3CH(CH3)OH takes the place of Cl on Rh, and that leaves with its H.", "abbreviations": {"CH3CH(CH3)O": "isopropoxide"}, "about": "One reaction of two uncharged molecules in the gas. The first is a precursor for atomic layer or chemical vapour deposition, a fragment of one or the product of its earlier exchanges, and the other a co-reactant, etchant, by-product or radical that it may meet. Such reactions run where doses overlap, and are only analogues of those on a surface. The reaction was listed by rule, so the same pair may react faster in another way, and its molecules may never have been made. Each is taken as a monomer, though some, such as BH3 and many of Al's, dimerise. Formulas show which atoms are joined, and no multiple bonds.", "method": {"program": "PySCF 2.15.1, in Gaussian basis sets with density fitting. Elements beyond Kr have scalar-relativistic core potentials, and lighter ones no relativity.", "search": "The learned potential OrbMol-v2 searched each molecule's shapes, conformers and spins. It sought the path from random guesses with the bonds half made, and by drawing the free molecules together, and followed each saddle down on both sides. Isomers of one complex are taken to interconvert freely.", "structures": "The lowest few forms of each molecule and the lowest path's saddles were relaxed in ωB97X-D3(BJ), in def2-TZVP with def2-SVP on C and H. So were that path's intermediates, and the reactants' complex and the deepest one where the potential binds them by over 34 kJ/mol, in one whole spin. That functional also gave the harmonic vibrations (by finite differences), the dipoles, the Mayer bond orders and the Hirshfeld charges, whose free atoms are spherical, spin-restricted Hartree–Fock ones.", "energies": "Single points on those structures in def2-TZVPD, with no counterpoise correction. ωB97M-V is the main method, and each molecule has the spin that is lowest in it. Open shells are unrestricted, and so is a singlet saddle, pair's complex or molecule with a partly filled d shell, where ωB97X-D3(BJ) finds that lower. Those states were tested for stability only in that functional, from which the others start. The d⁰ molecules of Cr, Ru and Os were tested too, unless a doubt says otherwise, but are taken as open shells only where all four functionals prefer that by 8 kJ/mol or more, since exact exchange favours it. Other singlet molecules are restricted and untested. r²SCAN has no exact exchange, and usually puts barriers too low. Spin–orbit coupling is left out, but for the levels of free O, OH and halogen atoms, which are from separate first-order PBE0 runs in our DFT code.", "thermal_terms": "Ideal gases at 1 bar, of rigid rotors with unscaled harmonic vibrations, each in one conformer. The entropy of modes under about 100 cm⁻¹ is damped by Grimme's formula. All the methods share these terms.", "rates": "Transition-state theory from the free reactants over each saddle, with Eckart's tunnelling. That is in series with their meeting, as hard spheres 5 Å across, and with the products' parting, by detailed balance with such a meeting (or for a single product, with its falling apart at kT/h). They're forward rates, in the limit of high pressure, with any complex in a steady state. An error of 10 kJ/mol changes one eightfold at 300 °C. The shared entropies' error can be tenfold too, and isn't in the spread."}, "known_errors": ["Against measurements on small molecules, ωB97M-V missed three of our five marks. Its reaction enthalpies are off by 7 kJ/mol on average (8%) in 27 cases with no transition metal, which passed, and by 20 (24%) in 14 with one, which missed. Its 16 rates of abstraction are off threefold on average, which passed. Its 12 other rates are off twentyfold, and their changes between like cases by 106%, which missed. The worst are its only two of transition metals: Ti(NMe2)4 with NH3 is ten million times too slow, for no known reason, and Fe(CO)4 with H2, which changes spin, 20,000 times too fast. Its 20 activation energies are off by 7 kJ/mol (42%), which missed. In that order CCSD(T), which lacks that Ti case, is off by 6%, 16%, elevenfold, eightfold and 21%. Four more cases have no calculated rate. Nearly all the rates are of silanes and germanes, and none is of Mo, W, Ru, Rh or Ir, nor of an exchange between centres, a silylation, an addition to an oxo or a transfer of O.", "In 47 random cases with a rate, most of them small, a separate search from other random starts gave one over ten times higher in 1 (2%), by 300,000 times, and over ten times lower in 2.", "DFT refines only the potential's lowest saddle for a stage, unless that fails. "], "molecules": {"RhCl(PF3)2": {"spin": "singlet", "reacting_bonds": ["Rh–Cl 2.26 Å, order 0.86"], "charges_e": ["Rh +0.13"], "dipole_D": 2.99, "symmetry_number": 1}, "CH3CH(CH3)OH": {"spin": "singlet", "reacting_bonds": ["H–O 0.96 Å, order 0.98"], "dipole_D": 1.7, "symmetry_number": 1}, "Rh(CH3CH(CH3)O)(PF3)2": {"search": "This form is from a further search, which started from a like molecule's form. It's 20 kJ/mol under the first search's in ωB97M-V, from which the path was sought.", "spin": "singlet", "reacting_bonds": ["Rh–O 1.98 Å, order 0.64"], "charges_e": ["Rh +0.09"], "dipole_D": 2.42, "symmetry_number": 1}, "HCl": {"spin": "singlet", "reacting_bonds": ["H–Cl 1.28 Å, order 0.99"], "dipole_D": 1.26, "symmetry_number": 1}}, "reaction_enthalpy_at_298_K_kJ_mol": {"ωB97M-V": 53.4, "PW6B95-D3(BJ)": 53.4, "PBE0-D3(BJ)": 51.9, "r²SCAN-D4": 41.4, "range": "12.0 kJ/mol, 24% of their mean size", "signs": "agree"}, "of_which_zero_point_kJ_mol": -16.7, "reaction_entropy_at_298_K_J_mol_K": -46.4, "ωB97M-V_reaction_free_energy_at_1_bar_kJ_mol": {"100 °C": 71.1, "200 °C": 76.2, "300 °C": 81.2, "400 °C": 86.1}, "paths": [{"whole_spin": "singlet", "tries": 72, "path": "The lowest found. A lower one may exist.", "stages": [{"no_barrier": "On the potential the free products can fall together into the reactants' complex with no barrier. ωB97X-D3(BJ) single points at 24 places on that approach, from +23 to -204 kJ/mol over those molecules in their lowest spins, show none over 4 kJ/mol, though one between two of them wouldn't show, and that functional and basis tend to bind more than ωB97M-V does."}], "lowest_complexes_found": [{"what": "the reactants' complex", "enthalpy_over_the_free_reactants_at_298_K_kJ_mol": {"ωB97M-V": -123.2, "PW6B95-D3(BJ)": -116.1, "PBE0-D3(BJ)": -117.7, "r²SCAN-D4": -122.9, "range": "7.1 kJ/mol, 6% of their mean size", "signs": "agree"}, "entropy_at_298_K_J_mol_K": -183.5, "parting": ["Rh–Cl 2.33 Å, order 0.72", "H–O 0.98 Å, order 0.90"], "forming": ["Rh–O 2.15 Å, order 0.32", "H–Cl 2.38 Å, order 0.07"], "charge_on_the_first_reactants_atoms_e": -0.17}]}], "rates": {"no_saddle": "The methods enter only by the reaction's free energy, so their agreement says nothing of the rate's error.", "°C": [200, 300], "log10_rate_constant_cm3_per_molecule_and_s": {"PBE0-D3(BJ)": [-19.2, -17.6, -16.6, -15.9], "r²SCAN-D4": [-17.7, -16.5, -15.6, -15.0]}, "ωB97M-V_log10_chance_per_collision": [-9.9, -8.3, -7.3, -6.6], "ωB97M-V_limited_at_300_°C_by": "the products' parting, so this is only a ceiling, and the need to line up can make the real rate far lower"}, "run_times": ["search over shapes, conformers and spins, with the learned potential OrbMol-v2, 4 runs (2 to 20 atoms): 10 to 88 s each on 4 vCPUs (AMD EPYC, Intel Xeon).", "ωB97X-D3(BJ) relaxations and vibrations, and single points in four functionals, in PySCF, 3 runs (10 to 20 atoms): 1,721 to 5,251 s each on 16 vCPUs (AMD EPYC, Intel Xeon).", "ωB97X-D3(BJ) relaxations and vibrations, and single points in four functionals, in PySCF, 2 runs (2 to 12 atoms): 8 to 201 s each on 4 vCPUs (AMD EPYC).", "search for a reaction's path, with the learned potential OrbMol-v2 (22 atoms): 551 s on 16 vCPUs (AMD EPYC).", "ωB97X-D3(BJ) single points along a path, in PySCF (22 atoms): 1,792 s on 32 vCPUs (AMD EPYC).", "ωB97X-D3(BJ) relaxation of a complex, its vibrations, and single points in four functionals, in PySCF (22 atoms): 1,961 s on 32 vCPUs (AMD EPYC)."]}